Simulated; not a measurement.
{"formula": "BaSrBiAt", "space_group": "R3m", "property": "band gap", "method": {"name": "HSE06, without phonons or spin–orbit coupling, but for the values that name the coupling", "program": "dft", "known_error": "In our tests on 56 compounds of Tl, Pb or Bi, HSE06 without spin–orbit coupling missed the measured gap by 0.5 eV on average, and was usually too wide."}, "notes": ["The change that spin–orbit coupling makes to the gap is from HSE06 made self-consistent with it.", "In our tests on 16 gaps under 4 eV, HSE06 with the coupling was 0.2 eV narrower than measured on average, and it can be 1 eV narrower in an ionic crystal.", "The remaining notes are on the crystal's structure and ground state.", "Nearly all the compounds of At from which the hull is built are copies of like elements' compounds, so a missing competing phase is likelier than usual.", "Spin–orbit coupling, left out unless a result names it, is strong in At. In our r²SCAN tests it raised four astatides' formation energies by 0.2 eV per At atom, lowered KAtF₄'s by as much, and narrowed the astatides' gaps by up to 0.9 eV.", "The ground state's two gaps alone don't show whether spin–orbit coupling has inverted the bands."], "caution": "Some of these results are doubtful; see the notes after them.", "values": {"band_gap_eV": 1.4, "gap_type": "direct", "valence_top_at": "Γ", "conduction_bottom_at": "Γ", "least_direct_gap_eV": 1.4, "band_gap_with_spin_orbit_eV": 0.85, "least_direct_gap_with_spin_orbit_eV": 0.85}, "structure": {"cell": {"a": 5.023, "c": 24.458}, "sites": [["Ba", "3a", 0, 0, 0], ["Sr", "3a", 0, 0, 0.4756], ["Bi", "3a", 0, 0, 0.7423], ["At", "3a", 0, 0, 0.2344]], "relaxed_in": "r²SCAN+rVV10", "starting_structure": "a guess, made by putting other elements into another crystal's structure, with its cell estimated from like compounds, by learned potentials and a fit to DFT's volumes"}, "ground_state": {"method": "r²SCAN+rVV10", "program": "dft", "energy_above_hull_meV_per_atom": 7, "band_gap_eV": 1.25, "band_gap_with_spin_orbit_eV": 0.75, "magnetic_order": "none"}, "notes_on_the_results": {"notes": ["In so narrow a gap the coupling may have inverted the bands, which this calculation doesn't check."]}, "run_times": {"this_property": ["HSE06 single point with band energies (4 atoms, 108 k-points, bands at 2 k-points): 55 s on 16 vCPUs (Intel Xeon).", "HSE06+SOC single point (4 atoms, 108 k-points): 5.8 min on 16 vCPUs (Intel Xeon).", "Together these used 1.8 vCPU-hours."]}}